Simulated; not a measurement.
{"reaction": "Hf(N(CH3)2)4 + AlH(CH3)2 → HfH(N(CH3)2)3 + Al(N(CH3)2)(CH3)2", "what": "Exchange of ligands in the gas: N(CH3)2 on Hf changes places with H on the Al of AlH(CH3)2.", "about": "One reaction of two uncharged molecules in the gas. The first is a precursor for atomic layer or chemical vapour deposition, a fragment of one or the product of its earlier exchanges, and the other a co-reactant, etchant, by-product or radical that it may meet. Such reactions run where doses overlap, and are only analogues of those on a surface. The reaction was listed by rule, so the same pair may react faster in another way, and its molecules may never have been made. Each is taken as a monomer, though some, such as BH3 and many of Al's, dimerise. Formulas show which atoms are joined, and no multiple bonds.", "method": {"program": "PySCF 2.15.1, in Gaussian basis sets with density fitting. Elements beyond Kr have scalar-relativistic core potentials, and lighter ones no relativity.", "search": "The learned potential OrbMol-v2 searched each molecule's shapes, conformers and spins. It sought the path from random guesses with the bonds half made, and by drawing the free molecules together, and followed each saddle down on both sides. Isomers of one complex are taken to interconvert freely.", "structures": "The lowest few forms of each molecule and the lowest path's saddles were relaxed in ωB97X-D3(BJ), in def2-TZVP with def2-SVP on C and H. So were that path's intermediates, and the reactants' complex and the deepest one where the potential binds them by over 34 kJ/mol, in one whole spin. That functional also gave the harmonic vibrations (by finite differences), the dipoles, the Mayer bond orders and the Hirshfeld charges, whose free atoms are spherical, spin-restricted Hartree–Fock ones.", "energies": "Single points on those structures in def2-TZVPD, with no counterpoise correction. ωB97M-V is the main method, and each molecule has the spin that is lowest in it. Open shells are unrestricted, and so is a singlet saddle, pair's complex or molecule with a partly filled d shell, where ωB97X-D3(BJ) finds that lower. Those states were tested for stability only in that functional, from which the others start. The d⁰ molecules of Cr, Ru and Os were tested too, unless a doubt says otherwise, but are taken as open shells only where all four functionals prefer that by 8 kJ/mol or more, since exact exchange favours it. Other singlet molecules are restricted and untested. r²SCAN has no exact exchange, and usually puts barriers too low. Spin–orbit coupling is left out, but for the levels of free O, OH and halogen atoms, which are from separate first-order PBE0 runs in our DFT code.", "thermal_terms": "Ideal gases at 1 bar, of rigid rotors with unscaled harmonic vibrations, each in one conformer. The entropy of modes under about 100 cm⁻¹ is damped by Grimme's formula. All the methods share these terms.", "rates": "Transition-state theory from the free reactants over each saddle, with Eckart's tunnelling. That is in series with their meeting, as hard spheres 5 Å across, and with the products' parting, by detailed balance with such a meeting (or for a single product, with its falling apart at kT/h). They're forward rates, in the limit of high pressure, with any complex in a steady state. An error of 10 kJ/mol changes one eightfold at 300 °C. The shared entropies' error can be tenfold too, and isn't in the spread."}, "known_errors": ["Against measurements on small molecules, ωB97M-V missed three of our five marks. Its reaction enthalpies are off by 7 kJ/mol on average (8%) in 27 cases with no transition metal, which passed, and by 20 (24%) in 14 with one, which missed. Its 16 rates of abstraction are off threefold on average, which passed. Its 12 other rates are off twentyfold, and their changes between like cases by 106%, which missed. The worst are its only two of transition metals: Ti(NMe2)4 with NH3 is ten million times too slow, for no known reason, and Fe(CO)4 with H2, which changes spin, 20,000 times too fast. Its 20 activation energies are off by 7 kJ/mol (42%), which missed. In that order CCSD(T), which lacks that Ti case, is off by 6%, 16%, elevenfold, eightfold and 21%. Four more cases have no calculated rate. Nearly all the rates are of silanes and germanes, and none is of Mo, W, Ru, Rh or Ir, nor of an exchange between centres, a silylation, an addition to an oxo or a transfer of O.", "In 47 random cases with a rate, most of them small, a separate search from other random starts gave one over ten times higher in 1 (2%), by 300,000 times, and over ten times lower in 2.", "DFT refines only the potential's lowest saddle for a stage, unless that fails. "], "molecules": {"Hf(N(CH3)2)4": {"spin": "singlet", "reacting_bonds": ["Hf–N 2.05 Å, order 1.04"], "charges_e": ["Hf +0.70"], "dipole_D": 0.01, "symmetry_number": 2}, "AlH(CH3)2": {"spin": "singlet", "reacting_bonds": ["Al–H 1.59 Å, order 0.94"], "charges_e": ["Al +0.55"], "dipole_D": 0.75, "symmetry_number": 2}, "HfH(N(CH3)2)3": {"spin": "singlet", "reacting_bonds": ["Hf–H 1.90 Å, order 0.98"], "charges_e": ["Hf +0.61"], "dipole_D": 2.07, "symmetry_number": 3}, "Al(N(CH3)2)(CH3)2": {"spin": "singlet", "reacting_bonds": ["Al–N 1.78 Å, order 1.14"], "charges_e": ["Al +0.57"], "dipole_D": 0.17, "symmetry_number": 2}}, "reaction_enthalpy_at_298_K_kJ_mol": {"ωB97M-V": -4.2, "PW6B95-D3(BJ)": -3.0, "PBE0-D3(BJ)": -0.2, "r²SCAN-D4": -3.6, "range": "4.0 kJ/mol, of values near zero", "signs": "too near zero to tell"}, "of_which_zero_point_kJ_mol": 6.0, "reaction_entropy_at_298_K_J_mol_K": -15.7, "ωB97M-V_reaction_free_energy_at_1_bar_kJ_mol": {"100 °C": 0.7, "200 °C": 0.9, "300 °C": 0.8, "400 °C": 0.6}, "paths": [{"whole_spin": "singlet", "tries": 100, "path": "The lowest found. A lower one may exist.", "stages": [{"no_barrier": "On the potential the free reactants can fall together into an intermediate with both the old and the new bonds with no barrier. ωB97X-D3(BJ) single points at 24 places on that approach, from +8 to -190 kJ/mol over those molecules in their lowest spins, show none over 4 kJ/mol, though one between two of them wouldn't show, and that functional and basis tend to bind more than ωB97M-V does."}, {"no_barrier": "On the potential the free products can fall together into an intermediate with both the old and the new bonds with no barrier. ωB97X-D3(BJ) single points at 26 places on that approach, from +8 to -190 kJ/mol over those molecules in their lowest spins, show none over 4 kJ/mol, though one between two of them wouldn't show, and that functional and basis tend to bind more than ωB97M-V does."}], "lowest_complexes_found": [{"what": "the products' complex", "enthalpy_over_the_free_reactants_at_298_K_kJ_mol": {"ωB97M-V": -168.0, "PW6B95-D3(BJ)": -163.0, "PBE0-D3(BJ)": -158.9, "r²SCAN-D4": -159.2, "range": "9.1 kJ/mol, 6% of their mean size", "signs": "agree"}, "entropy_at_298_K_J_mol_K": -234.2, "parting": ["Hf–N 2.37 Å, order 0.42", "Al–H 3.80 Å, order 0.00"], "forming": ["Hf–H 1.87 Å, order 1.01", "Al–N 1.93 Å, order 0.64"], "other_bonds_between_the_two": ["N–Al 1.95 Å, order 0.54"], "charge_on_the_first_reactants_atoms_e": 0.2}, {"what": "an intermediate with both the old and the new bonds", "enthalpy_over_the_free_reactants_at_298_K_kJ_mol": {"ωB97M-V": -159.9, "PW6B95-D3(BJ)": -163.7, "PBE0-D3(BJ)": -160.3, "r²SCAN-D4": -160.5, "range": "3.8 kJ/mol, 2% of their mean size", "signs": "agree"}, "entropy_at_298_K_J_mol_K": -210.5, "parting": ["Hf–N 2.24 Å, order 0.57", "Al–H 1.68 Å, order 0.58"], "forming": ["Hf–H 2.13 Å, order 0.37", "Al–N 1.94 Å, order 0.57"], "other_bonds_between_the_two": ["Hf–Al 3.02 Å, order 0.16"], "charge_on_the_first_reactants_atoms_e": 0.15}, {"what": "the reactants' complex", "enthalpy_over_the_free_reactants_at_298_K_kJ_mol": {"ωB97M-V": -122.3, "PW6B95-D3(BJ)": -126.9, "PBE0-D3(BJ)": -117.7, "r²SCAN-D4": -119.7, "range": "9.2 kJ/mol, 8% of their mean size", "signs": "agree"}, "entropy_at_298_K_J_mol_K": -225.3, "parting": ["Hf–N 2.24 Å, order 0.60", "Al–H 1.61 Å, order 0.92"], "forming": ["Hf–H 3.35 Å, order 0.05", "Al–N 1.95 Å, order 0.53"], "other_bonds_between_the_two": ["Hf–C 2.73 Å, order 0.26"], "charge_on_the_first_reactants_atoms_e": 0.16}]}], "rates": {"no_saddle": "The methods enter only by the reaction's free energy, so their agreement says nothing of the rate's error.", "°C": [100, 200, 300, 400], "log10_rate_constant_cm3_per_molecule_and_s": {"ωB97M-V": [-9.9, -9.9, -9.8, -9.8], "PW6B95-D3(BJ)": [-10.0, -9.9, -9.9, -9.8], "PBE0-D3(BJ)": [-10.3, -10.2, -10.1, -10.0], "r²SCAN-D4": [-10.0, -9.9, -9.8, -9.8], "range": [0.4, 0.3, 0.3, 0.2]}, "ωB97M-V_log10_chance_per_collision": [-0.4, -0.4, -0.4, -0.4], "ωB97M-V_limited_at_300_°C_by": "the products' parting, so this is only a ceiling, and the need to line up can make the real rate far lower"}, "doubts": ["Some of these results are doubtful; see the notes after them."], "notes_on_the_results": {"doubts": ["At 100 °C and 1 bar a complex's free energy in ωB97M-V is 82 kJ/mol under both the free reactants' and the products'. So once collisions have cooled it the pair can be held there, and the products may come far more slowly than this rate, which counts only free reactants."]}, "run_times": ["search over shapes, conformers and spins, with the learned potential OrbMol-v2, 2 runs (29 to 37 atoms): 142 to 169 s each on 16 vCPUs (AMD EPYC).", "ωB97X-D3(BJ) relaxations and vibrations, and single points in four functionals, in PySCF, 2 runs (29 to 37 atoms): 1,679 to 4,979 s each on 16 vCPUs (AMD EPYC, Intel Xeon).", "search over shapes, conformers and spins, with the learned potential OrbMol-v2, 2 runs (10 to 18 atoms): 15 to 38 s each on 4 vCPUs (AMD EPYC).", "ωB97X-D3(BJ) relaxations and vibrations, and single points in four functionals, in PySCF (10 atoms): 106 s on 4 vCPUs (AMD EPYC).", "ωB97X-D3(BJ) relaxations and vibrations, and single points in four functionals, in PySCF (18 atoms): 494 s on 8 vCPUs (Intel Xeon).", "search for a reaction's path, with the learned potential OrbMol-v2 (47 atoms): 3,497 s on 16 vCPUs (AMD EPYC).", "ωB97X-D3(BJ) single points along a path, in PySCF, 2 runs (47 atoms): 1,732 to 1,931 s each on 32 vCPUs (AMD EPYC, Intel Xeon).", "ωB97X-D3(BJ) relaxation of a complex, its vibrations, and single points in four functionals, in PySCF, 3 runs (47 atoms): 9,625 to 14,478 s each on 32 vCPUs (AMD EPYC)."]}